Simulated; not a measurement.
{"formula": "KRhGeO4", "space_group": "Imma", "property": "effective masses", "method": {"name": "r²SCAN without spin–orbit coupling or phonons, as the bare bands' conductivity masses, averaged over each edge's carriers at 300 K", "program": "The DFT code and BoltzTraP2 26.3.1"}, "notes": ["A carrier's mass is the harmonic mean over directions.", "The distance to the next band is the least at one k-point, among the states within 0.1 eV of the edge.", "Values are capped at 50 mₑ. A heavier mass is only rough, and the interpolation's noise can make it far too light.", "Coordinates of k are in the reciprocal axes of the conventional cell.", "The remaining notes are on the crystal's structure and ground state.", "In our tests on compounds of Rh, Ir, Pd, Pt or Au with oxygen or a halogen, the gap in r²SCAN was typically 30 to 50% narrower than HSE06's, which may itself be too wide."], "caution": "Some of these results are doubtful; see the notes after them.", "values": {"electron_mass_mₑ": 2.1, "electron_masses_by_direction_mₑ": {"along b": 1.8, "along c": 2.0, "along a": 2.6}, "electron_density_of_states_mass_mₑ": 3.3, "effective_density_of_conduction_states_at_300_K_per_cm3": 1.5e+20, "conduction_bottom_at": "zone-boundary point k = (0.5, 0, 0.5)", "distance_to_the_next_conduction_band_eV": 0.46, "hole_mass_mₑ": 4.9, "hole_masses_by_direction_mₑ": {"along b": 1.9, "along a": 14, "along c": "over 50"}, "hole_density_of_states_mass_mₑ": 19, "effective_density_of_valence_states_at_300_K_per_cm3": 2e+21, "valence_top_at": "near k = (0.47, 0.27, 0.48)", "distance_to_the_next_valence_band_eV": 0.02}, "structure": {"cell": {"a": 5.902, "b": 6.831, "c": 8.542}, "sites": [["K", "4e", 0, 0.25, 0.6643], ["Rh", "4a", 0, 0, 0], ["Ge", "4c", 0.25, 0.25, 0.25], ["O", "8h", 0, 0.0681, 0.2391], ["O", "8i", 0.2106, 0.25, 0.0289]], "relaxed_in": "r²SCAN", "starting_structure": "a guess, made by putting other elements into a known structure and scaling its cell"}, "ground_state": {"method": "r²SCAN", "program": "dft", "energy_above_hull_meV_per_atom": 171, "magnetic_order": "none"}, "notes_on_the_results": {"notes": ["Holes, whose edge lies at a point near k = (0.47, 0.27, 0.48): 1.85 mₑ along b, 14.4 along a and 330 along c, with a harmonic mean of 4.90. Their density-of-states mass, with all bands and valleys, is 18.6 mₑ. At the edge's own wavevector, the next band lies 0.27 eV lower. Among the states within 0.1 eV of the edge, that vertical distance falls to about 0.02 eV.", "HSE06 puts the valence top near k = (0.5, 0.25, 0.25), so the holes' masses may differ from these.", "The gap of these bands, 1.65 eV, is well under HSE06's with spin–orbit coupling, 3.15, but HSE06 can overstate the gaps of such compounds, so either may be the nearer."], "on_the_method": {"known_error": "We have no test on bands as narrow as its holes', whose masses depend strongly on the functional, and whose real carriers often hop as small polarons."}}, "run_times": {"this_property": ["r²SCAN single point with band energies, 2 runs (14 atoms, 4×4×4 k-mesh): 7 s (bands at 2 k-points) and 18 s (bands at 59 k-points) on 4 vCPUs (Intel Xeon).", "r²SCAN single point with band energies, 5 runs (14 atoms, 4×4×4 k-mesh): from 9 s (bands at 185 k-points) to 23 s (bands at 320 k-points) on 16 vCPUs (Intel Xeon), summing to 69 s.", "BoltzTraP2, band interpolation and Boltzmann transport (14 atoms, 6 bands, 746 irreducible k-points): 36 s on 4 vCPUs (AMD EPYC).", "Together these used 22 vCPU-minutes."]}}